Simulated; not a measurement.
{"formula": "MgZn2TeO6", "space_group": "C2/c", "property": "lattice thermal conductivity", "of": {"temperature_K": 300}, "method": {"name": "the phonons' Boltzmann equation with three-phonon, four-phonon and isotope scattering, and wave-like tunnelling between branches, on forces from r²SCAN", "program": "The DFT code, phono3py 4.13 and FourPhonon 1.3, with our own scripts for the force constants", "known_error": "In our test of r²SCAN near 300 K on 44 crystals that are bonded in three dimensions, it lay typically 13% above single crystals' measured values and 50% above polycrystals', and one in ten was off by a factor of 2."}, "notes": ["The conductivity is a mean over directions, for the perfect lattice as it is at 0 K, whether or not that survives to this temperature.", "The force constants were fitted to the forces in 70 randomly displaced supercells, with Born charges found by perturbation theory with r²SCAN.", "The strongest bonds set the cubic forces' share, which says little of a loosely held atom.", "The carriers' medians are weighted by the heat that each mode carries, and that of the free path needn't be the product of the other two. These medians follow whichever modes still carry the heat, so more scattering can raise them.", "Branches are counted from the lowest at each wavevector.", "The phonons' mesh has 350 wavevectors, and a listed mode's share of the heat is that of all its equivalent wavevectors together. The modes nearest Γ also stand for the longer waves that the mesh misses, so their shares, and those of the lowest frequencies, depend on the mesh.", "Tunnelling between branches is in the conductivity, and is left out of the shares of the heat and of the medians.", "The crystal is taken as perfectly ordered, and any mixing of its elements on one kind of site, as in a solid solution, would usually lower the conductivity, and greatly if their masses differ widely.", "Wavevectors q are in the reciprocal axes of the conventional cell.", "The values leave out spin–orbit coupling.", "The remaining notes are on the crystal's structure and ground state.", "The gap in r²SCAN is typically 20 to 30% too narrow, by our tests."], "structure": {"cell": {"a": 9.642, "b": 8.989, "c": 5.307, "beta": 97.73}, "sites": [["Mg", "4e", 0, 0.0862, 0.25], ["Zn", "8f", 0.1866, 0.4026, 0.2977], ["Te", "4e", 0, 0.7377, 0.25], ["O", "8f", 0.1047, 0.2463, 0.0799], ["O", "8f", 0.1086, 0.0973, 0.6258], ["O", "8f", 0.1258, 0.406, 0.6387]], "relaxed_in": "r²SCAN", "starting_structure": "a guess, made by putting other elements into another crystal's structure, and relaxing or resizing it with learned potentials"}, "values": {"conductivity_W_per_m_K": 12, "conductivity_by_axis_W_per_m_K": {"a": 9.7, "b": 12, "c": 14}, "principal_conductivities_W_per_m_K": [9.5, 12, 14], "isotopically_pure_conductivity_W_per_m_K": 12, "conductivity_in_100_nm_grains_W_per_m_K": 5.5, "conductivity_by_axis_within_one_100_nm_grain_W_per_m_K": {"a": 4.2, "b": 5.5, "c": 7.0}, "frequency_below_which_heat_is_carried_in_100_nm_grains_cm-1": {"50%": 73, "90%": 195}, "percent_of_heat_by_the_lowest_three_branches_in_100_nm_grains": 72, "lattice_thermal_diffusivity_mm2_per_s": 4.4, "isochoric_heat_capacity_MJ_per_m3_K": 2.7, "heat_carriers": {"median_free_path_nm": 120, "median_speed_km_per_s": 3.3, "median_lifetime_ps": 31, "percent_of_heat_capacity_that_carries_half_the_heat": 0.49}, "frequency_below_which_heat_is_carried_cm-1": {"50%": 57, "90%": 117}, "percent_of_heat_by_frequency_cm-1": {"0 to 40": 25, "40 to 60": 28, "60 to 80": 25, "80 to 100": 10, "100 to 120": 3, "120 to 140": 2, "140 to 160": 1, "160 to 180": 1, "180 to 200": 1, "over 200": 4}, "percent_of_heat_by_branch": {"1": 29, "2": 35, "3": 22, "4": 3, "5": 1, "6": 1, "7 to 60": 9}, "modes_that_carry_the_most_heat": [{"branch": 3, "at": "q = (1/5, 0, 0)", "equivalent_wavevectors": 2, "frequency_cm-1": 44, "speed_km_per_s": 6.1, "lifetime_ps": 71, "percent_of_heat": 3.7}, {"branch": 3, "at": "q = (0, 1/5, 0)", "equivalent_wavevectors": 2, "frequency_cm-1": 50, "speed_km_per_s": 6.6, "lifetime_ps": 49, "percent_of_heat": 3.3}, {"branch": 2, "at": "q = (0, 1/5, 0)", "equivalent_wavevectors": 2, "frequency_cm-1": 29, "speed_km_per_s": 3.9, "lifetime_ps": 140, "percent_of_heat": 3.2}, {"branch": 2, "at": "q = (1/5, 1/5, 0)", "equivalent_wavevectors": 4, "frequency_cm-1": 36, "speed_km_per_s": 3.6, "lifetime_ps": 87, "percent_of_heat": 3.0}, {"branch": 3, "at": "q = (1/5, 1/5, 0)", "equivalent_wavevectors": 4, "frequency_cm-1": 61, "speed_km_per_s": 5.7, "lifetime_ps": 34, "percent_of_heat": 2.9}, {"branch": 1, "at": "q = (1/5, 1/5, 0)", "equivalent_wavevectors": 4, "frequency_cm-1": 33, "speed_km_per_s": 3.6, "lifetime_ps": 87, "percent_of_heat": 2.9}, {"branch": 2, "at": "q = (0, 1/5, 1/7)", "equivalent_wavevectors": 4, "frequency_cm-1": 45, "speed_km_per_s": 3.7, "lifetime_ps": 65, "percent_of_heat": 2.7}, {"branch": 2, "at": "q = (0, 0, 1/7)", "equivalent_wavevectors": 2, "frequency_cm-1": 36, "speed_km_per_s": 3.8, "lifetime_ps": 90, "percent_of_heat": 2.5}], "heat_capacity_weighted_anharmonic_linewidth_percent_of_frequency": 1.4, "cubic_forces_at_classical_thermal_displacements_percent_of_harmonic": 15, "four_phonon_percent_of_heat_carrying_phonons_scattering": 4, "tunnelling_percent_of_conductivity": 3}, "ground_state": {"method": "r²SCAN", "program": "dft", "energy_above_hull_meV_per_atom": 0, "magnetic_order": "none"}, "notes_on_the_results": {"notes": ["The direction of the lowest principal value lies 6° from the normal to b and c.", "The conductivity would be 5% higher without four-phonon scattering, and unchanged in the relaxation-time approximation.", "Our own correction for the longest sound waves, which phono3py's mesh samples poorly, gives 19% of the conductivity.", "The grains' walls are taken to scatter every phonon. The conductivity in grains includes 0.31 W/(m K) of tunnelling, which was calculated again with the walls' scattering added to the modes' widths. The values by axis within one grain include tunnelling.", "By the fitted force constants, the lowest optical mode at Γ is 91 cm⁻¹, with 59% of its kinetic energy on Zn, 29% on Te and 11% on O; and the lowest mode of the waves that double the cell, at the zone-boundary point q = (1, 0, 0), is 62 cm⁻¹, moving the atoms mostly along c, with 38% of its kinetic energy on Zn, 34% on Te and 22% on O. A mode can be low because its atoms are heavy, so these shares needn't show which atom is held most loosely.", "A separate calculation of its harmonic spectrum, by frozen waves, found no imaginary mode at its own wavevectors."]}, "run_times": {"this_property": ["Drawing of randomly displaced supercells: 2 s on 4 vCPUs (AMD EPYC).", "r²SCAN single point, 66 runs: from 8 s (60 atoms, 2×2×2 k-mesh) to 21 s (100 atoms, 6 k-points) on 16 vCPUs, summing to 14 min.", "r²SCAN single point, 8 runs (60 atoms): from 15 s (4 k-points) to 22 s (6 k-points) on 4 vCPUs (AMD EPYC), summing to 2.4 min.", "r²SCAN DFPT permittivity and Born charges with their ground state (20 atoms, 64 k-points, further k-points of its own for the field's response): 29 s on 16 vCPUs (AMD EPYC).", "phono3py and FourPhonon, phonon Boltzmann transport with three-phonon scattering and randomly sampled four-phonon processes, after a fit of force constants to given forces (20 atoms, 350 three-phonon q-points): 16 min on 16 vCPUs (AMD EPYC).", "Together these used 8.3 vCPU-hours."]}}